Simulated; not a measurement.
{"formula": "SrSnSe3", "space_group": "Pnma", "property": "band gap", "method": {"name": "HSE06, without phonons or spin–orbit coupling, but for the values that name the coupling", "program": "dft", "known_error": "In our tests on 27 semiconductors to which it gave under 1 eV, HSE06 missed the measured gap by 0.2 eV on average."}, "notes": ["HSE06's band edges were sought on its k-mesh, at points where the ground state's bands lie at or near their edges, and where its own levels pointed to a narrower gap. So a place that symmetry doesn't fix is usually taken from those bands, and is only rough.", "The change that spin–orbit coupling makes to the gap is from HSE06 made self-consistent with it.", "Coordinates of k are in the reciprocal axes of the conventional cell."], "values": {"band_gap_eV": 0.67, "gap_type": "indirect", "valence_top_at": "near k = (0, 0.2, 0.02)", "conduction_bottom_at": "near k = (0.21, 0, 0)", "least_direct_gap_eV": 1.1, "least_direct_gap_at": "near k = (0.18, 0, 0)", "band_gap_with_spin_orbit_eV": 0.67, "least_direct_gap_with_spin_orbit_eV": 1.07}, "structure": {"cell": {"a": 8.562, "b": 4.06, "c": 14.845}, "sites": [["Sr", "4c", 0.0824, 0.25, 0.1768], ["Sn", "4c", 0.3275, 0.25, 0.9397], ["Se", "4c", 0.1958, 0.25, 0.7816], ["Se", "4c", 0.3545, 0.25, 0.503], ["Se", "4c", 0.4697, 0.25, 0.1075]], "relaxed_in": "r²SCAN+rVV10", "starting_structure": "a guess, made by putting other elements into another crystal's structure, and relaxing or resizing it with learned potentials"}, "ground_state": {"method": "r²SCAN+rVV10", "program": "dft", "energy_above_hull_meV_per_atom": 2, "band_gap_eV": 0.37, "band_gap_with_spin_orbit_eV": 0.37, "magnetic_order": "none"}, "run_times": {"this_property": ["HSE06 single point with band energies (20 atoms, 32 k-points, bands at 8 k-points): 51 s on 32 vCPUs (AMD EPYC).", "HSE06 single point with band energies (20 atoms, 8 k-points, bands at 3 k-points): 31 s on 16 vCPUs (AMD EPYC).", "HSE06+SOC single point with band energies (20 atoms, 8 k-points, bands at 3 k-points): 1.9 min on 32 vCPUs (AMD EPYC).", "Together these used 97 vCPU-minutes."]}}